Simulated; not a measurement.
{"material": "P6₃/mmc AgCoO₂(0001) on P6₃/mmc MoSe₂(0001)", "family": "junctions of semiconductors and insulators", "design": {"substrate": "MoSe2", "film": "AgCoO2", "fit": 1}, "method": "One abrupt interface between two stoichiometric slabs in vacuum, at 0 K, with the film strained to the substrate. Indices are on the axes of each space group's standard setting. Each crystal was relaxed beforehand in r²SCAN+rVV10 in VASP. The learned potential PET-MAD ranked its faces and endings, and with D3 chose the arrangement, and but for magnetic metals and some other magnets set the film's thinning and inner displacements and each slab's far face, which DFT holds as they are. r²SCAN+rVV10 in our DFT code (PAW, 480 eV, dipole correction) relaxed up to 6 Å on each side of the interface, and the same atoms of each slab alone, for up to three pairs of endings. The values are those of the pair with the highest work of separation less the cost of its two cuts, which is the potential's less what the bare slabs gain in DFT. Band edges are those of the unstrained bulk crystals in HSE06, plus any spin–orbit shift from r²SCAN in VASP, lined up by the atoms' potentials in each slab's middle, and followed to the interface along any field there.", "check_against_measurements": {"summary": "The valence offsets were compared with published measurements on 103 pairs, whatever face was measured, and the conduction offsets on 40, many of them derived from measured gaps. They were 0.91 and 0.93 eV off (root mean square). Half of the valence offsets were within 0.38 eV, but 19 missed by over 1 eV, and the worst by 3.9 eV. Sorted afterwards, those with a face that is said to be made neutral by a partly filled plane, or with a warning of a field, did no better than predicting no change, and those with a gap of over 6 eV were about 1.2 eV off. The work and the dipole are unchecked. About a fifth of the library was added after this comparison: most of its magnets, ordered alloys and semimetals, every crystal of over 24 atoms, and those with Pr, Nd or a noble gas.", "properties": {"valence offset": {"bar": "missed, with a mean error in a change of 0.92 eV, against a bar of 0.35 and 1.76 for predicting no change", "least_change_taken_as_resolved": "0.95 eV"}, "conduction offset": {"bar": "missed, with a mean error in a change of 0.70 eV, against a bar of 0.35 and 1.42 for predicting no change", "least_change_taken_as_resolved": "0.95 eV"}}}, "warnings": ["Nothing tests how far the two crystals would react in time, or whether this interface could be grown. Other faces, endings or oxygen contents can give very different values."], "caution": "Some of these results are doubtful; see the notes after them.", "substrate": {"formula": "MoSe2", "space_group": "P6_3/mmc", "lattice_lengths_A": [3.31, 3.31, 13.126], "face": "(0001)", "cells_in_the_ending": 1, "outer_planes_before_relaxing": "Se, Mo at 1.7 Å", "on_the_relaxed_bare_face": "each element's outermost atom lies at a depth of 0.0 Å for Se and 1.7 Å for Mo", "hse06_gap_eV": 1.4, "r2scan_rvv10_gap_without_spin_orbit_coupling_eV": 1.0, "spin_orbit_coupling_included": true, "bare_ionisation_energy_eV": 5.4, "bare_electron_affinity_eV": 4.0}, "film": {"formula": "AgCoO2", "space_group": "P6_3/mmc", "lattice_lengths_A": [2.853, 2.853, 12.242], "face": "(0001)", "cells_in_the_ending": 2, "outer_planes_before_relaxing": "Ag, O₂ at 2.1 Å", "on_the_relaxed_bare_face": "each element's outermost atom lies at a depth of 0.0 Å for Ag, 1.7 Å for O and 2.7 Å for Co", "note": "The lattice lengths are the unstrained crystal's, and the bare levels the strained film's.", "hse06_gap_eV": 2.8, "r2scan_rvv10_gap_without_spin_orbit_coupling_eV": 1.12, "spin_orbit_coupling_included": true, "bare_ionisation_energy_eV": 5.22, "bare_electron_affinity_eV": 2.42}, "fit": "4 cells of AgCoO₂(0001) on 3 of MoSe₂(0001), with [11-20] along [1-100], in 28.5 Å² and 100 atoms; the film is strained by +0.5% and +0.5% in the plane and +0.1% along its normal", "values": {"valence_offset_eV": -0.18, "conduction_offset_eV": 1.22, "work_of_separation_J_per_m2": 0.98, "shortest_distance_across_A": 2.42, "interface_dipole_eV": -0.35, "alignment": "straddling (type I), with the lower conduction edge in MoSe₂ and the higher valence edge in MoSe₂"}, "standard_errors": {}, "definitions": {"valence_offset_eV": "The film's valence edge less the substrate's.", "conduction_offset_eV": "The film's conduction edge less the substrate's.", "work_of_separation_J_per_m2": "The energy to part the interface into two relaxed slabs, with the film still strained.", "shortest_distance_across_A": "The shortest distance between an atom of the substrate and one of the film.", "interface_dipole_eV": "How far joining raises the film's levels against the substrate's, from where a common vacuum level puts them."}, "search": ["the learned potential PET-MAD, with D3's dispersion, relaxed 32 placings, and has a work of separation of 1.13 J/m² for this one", "MoSe₂ ends, before relaxing and in one cell of its face, in Se, Mo at 1.7 Å", "AgCoO₂(0001) is made neutral by a partly filled outer plane, and ends, before relaxing and in 2 cells of its face, in Ag, O₂ at 2.1 Å"], "other_endings": [], "bonding": "shortest distance across 2.42 Å (Ag–Se, the film's atom first); contacts within 1.17 times their covalent radii and 0.7 Å of both atoms' shortest: Ag–Se 7.0 per nm² at 2.42–2.55 Å", "structure": {"cell_A": [[0.0, 5.733, 0.0], [-4.965, -2.867, 0.0], [0.0, 0.0, 64.0]], "symbols": "Se Mo Se Se Mo Se Se Mo Se Se Mo Se Se Mo Se Se Mo Se Se Mo Se Se Mo Se Se Mo Se Se Mo Se Se Mo Se Se Mo Se Ag O O Co Co O O Ag Ag O O Co Co O O Ag Ag O O Co Co O O Ag Ag O O Co Co O O Ag Ag O O Co Co O O Ag Ag O O Co Co O O Ag Ag O O Co Co O O Ag Ag O O Co Co O O Ag", "substrate_atoms": 36, "positions_from_the_learned_potential_A": [[-1.65, 0.96, 7.33], [-3.31, 1.91, 8.99], [-1.65, 0.95, 10.64], [-3.31, 1.91, 13.92], [-1.66, 0.96, 15.58], [-3.31, 1.91, 17.24], [-1.66, 0.96, 20.48], [-3.31, 1.91, 22.14], [-1.66, 0.96, 23.8], [-3.25, 1.93, 27.09], [-1.6, 1.0, 28.76], [-3.25, 1.93, 30.42], [-3.31, 3.82, 7.33], [-4.96, -0.96, 8.99], [-3.31, 3.82, 10.64], [0.0, 1.91, 13.92], [-3.31, -1.91, 15.58], [0.0, 1.91, 17.24], [-3.31, -1.91, 20.48], [0.0, 1.91, 22.14], [-3.31, -1.91, 23.8], [-4.9, -0.94, 27.09], [-3.27, 3.82, 28.76], [-4.91, -0.94, 30.42], [-4.96, 0.96, 7.33], [-1.65, 4.78, 8.99], [-4.96, 0.95, 10.64], [-1.66, 4.78, 13.92], [0.0, 3.82, 15.58], [-1.66, 4.78, 17.24], [0.0, 3.82, 20.48], [-1.66, 4.78, 22.14], [0.0, 3.82, 23.8], [-1.6, 4.79, 27.12], [-4.88, 0.96, 28.76], [-1.59, 4.79, 30.33], [-2.82, 0.51, 56.67], [-4.29, 0.5, 54.94], [-1.86, -0.94, 54.99], [-3.49, -0.93, 53.99], [-1.0, 3.36, 54.05], [-2.65, 3.36, 53.08], [-0.2, 4.8, 53.09], [-2.66, 3.36, 50.98], [-0.18, 4.8, 50.98], [-2.66, 3.37, 48.88], [-0.18, 4.8, 48.88], [-3.49, -0.93, 47.92], [-1.0, 3.37, 47.92], [-4.31, 0.5, 46.96], [-1.83, -0.93, 46.96], [-4.31, 0.5, 44.85], [-1.83, -0.93, 44.85], [-4.32, 0.5, 42.75], [-1.83, -0.93, 42.75], [-3.49, -0.93, 41.79], [-1.0, 3.37, 41.79], [-2.66, 3.37, 40.83], [-0.18, 4.8, 40.83], [-2.66, 3.36, 38.73], [-0.18, 4.8, 38.73], [-2.68, 3.35, 36.63], [-0.16, 4.8, 36.63], [-3.51, -0.93, 35.69], [-1.01, 3.36, 35.71], [-4.34, 0.47, 34.73], [-1.83, -0.93, 34.77], [-1.65, -0.94, 32.75], [-2.82, 3.38, 56.67], [-4.29, -2.37, 54.94], [-1.86, 1.93, 54.99], [-3.49, 1.93, 53.99], [-1.0, 0.5, 54.05], [-2.65, 0.5, 53.08], [-0.2, 1.93, 53.09], [-2.66, 0.5, 50.98], [-0.18, 1.93, 50.98], [-2.66, 0.5, 48.88], [-0.18, 1.93, 48.88], [-3.49, 1.93, 47.92], [-1.0, 0.5, 47.92], [-4.31, -2.36, 46.96], [-1.83, 1.93, 46.96], [-4.31, -2.36, 44.85], [-1.83, 1.94, 44.85], [-4.32, -2.37, 42.75], [-1.83, 1.93, 42.75], [-3.49, 1.93, 41.79], [-1.0, 0.5, 41.79], [-2.66, 0.5, 40.83], [-0.18, 1.93, 40.83], [-2.66, 0.5, 38.73], [-0.18, 1.93, 38.73], [-2.68, 0.51, 36.63], [-0.18, 1.93, 36.65], [-3.5, 1.93, 35.64], [-1.01, 0.51, 35.71], [-4.34, -2.34, 34.73], [-1.8, 1.93, 34.73], [-0.25, 1.94, 32.97]], "relaxed_positions_A": [[-1.65, 0.96, 7.33], [-3.31, 1.91, 8.99], [-1.65, 0.95, 10.64], [-3.31, 1.91, 13.92], [-1.66, 0.96, 15.58], [-3.31, 1.91, 17.24], [-1.66, 0.96, 20.48], [-3.31, 1.91, 22.14], [-1.66, 0.96, 23.8], [-3.27, 1.93, 27.06], [-1.62, 1.01, 28.74], [-3.27, 1.92, 30.43], [-3.31, 3.82, 7.33], [-4.96, -0.96, 8.99], [-3.31, 3.82, 10.64], [0.0, 1.91, 13.92], [-3.31, -1.91, 15.58], [0.0, 1.91, 17.24], [-3.31, -1.91, 20.48], [0.0, 1.91, 22.14], [-3.31, -1.91, 23.8], [-4.93, -0.94, 27.07], [-3.31, 3.81, 28.74], [-4.93, -0.94, 30.42], [-4.96, 0.96, 7.33], [-1.65, 4.78, 8.99], [-4.96, 0.95, 10.64], [-1.66, 4.78, 13.92], [0.0, 3.82, 15.58], [-1.66, 4.78, 17.24], [0.0, 3.82, 20.48], [-1.66, 4.78, 22.14], [0.0, 3.82, 23.8], [-1.62, 4.79, 27.11], [-4.89, 0.95, 28.74], [-1.61, 4.79, 30.33], [-2.82, 0.51, 56.65], [-4.29, 0.5, 54.93], [-1.87, -0.93, 54.97], [-3.5, -0.93, 53.98], [-1.01, 3.37, 54.03], [-2.65, 3.37, 53.06], [-0.2, 4.8, 53.08], [-2.67, 3.37, 50.97], [-0.18, 4.8, 50.97], [-2.66, 3.37, 48.86], [-0.18, 4.8, 48.86], [-3.49, -0.93, 47.9], [-1.01, 3.37, 47.9], [-4.32, 0.51, 46.94], [-1.84, -0.93, 46.94], [-4.32, 0.51, 44.84], [-1.84, -0.93, 44.84], [-4.32, 0.5, 42.73], [-1.84, -0.93, 42.73], [-3.49, -0.93, 41.77], [-1.01, 3.37, 41.77], [-2.67, 3.37, 40.82], [-0.18, 4.8, 40.82], [-2.67, 3.37, 38.71], [-0.18, 4.8, 38.71], [-2.68, 3.35, 36.61], [-0.16, 4.8, 36.61], [-3.51, -0.93, 35.67], [-1.01, 3.36, 35.68], [-4.34, 0.47, 34.69], [-1.84, -0.93, 34.76], [-1.61, -0.94, 32.74], [-2.82, 3.38, 56.65], [-4.29, -2.36, 54.93], [-1.87, 1.93, 54.97], [-3.5, 1.94, 53.98], [-1.01, 0.5, 54.03], [-2.65, 0.5, 53.06], [-0.2, 1.93, 53.08], [-2.67, 0.5, 50.97], [-0.18, 1.94, 50.97], [-2.66, 0.5, 48.86], [-0.18, 1.94, 48.86], [-3.49, 1.94, 47.9], [-1.01, 0.5, 47.9], [-4.32, -2.36, 46.94], [-1.84, 1.94, 46.94], [-4.32, -2.36, 44.84], [-1.84, 1.94, 44.84], [-4.32, -2.36, 42.73], [-1.84, 1.94, 42.73], [-3.49, 1.94, 41.77], [-1.01, 0.5, 41.77], [-2.67, 0.5, 40.82], [-0.18, 1.94, 40.82], [-2.67, 0.5, 38.71], [-0.18, 1.94, 38.71], [-2.68, 0.52, 36.61], [-0.18, 1.94, 36.62], [-3.49, 1.94, 35.61], [-1.01, 0.51, 35.68], [-4.34, -2.34, 34.69], [-1.8, 1.94, 34.7], [-0.18, 1.93, 32.97]], "largest_force_eV_per_A": 0.024}, "notes_on_the_results": {"warnings": ["Alone, the slab of AgCoO₂ has states deep in its gap, as a face that isn't fully reconstructed does. Its bare levels, the dipole and the work may therefore be far from a real surface's, and so may the line-up where the crystals hardly bond.", "The joined cell has rearranged, moving an atom of Ag in AgCoO₂ by 1.7 Å, and another search could end elsewhere.", "Alone, the slab of AgCoO₂ has rearranged, moving an atom of Ag by 1.6 Å, much as in the joined cell. Its bare levels are that slab's, and the work is measured against it."]}, "run_times": ["structure search with the learned potential PET-MAD and D3 (100 atoms): 194 s on 16 vCPUs (AMD EPYC).", "r²SCAN+rVV10 potentials and edges of a bulk crystal in our DFT code, 2 runs (6 to 8 atoms): 4 to 5 s each on 16 vCPUs (AMD EPYC).", "HSE06 band edges of a bulk crystal in our DFT code, 2 runs (6 to 8 atoms): 9 s each on 16 vCPUs (AMD EPYC).", "r²SCAN+rVV10 relaxation of a slab in our DFT code, 3 runs (36 to 100 atoms): 49 to 401 s each on 16 vCPUs (AMD EPYC).", "r²SCAN+rVV10 single point of a slab in our DFT code, 3 runs (36 to 100 atoms): 25 to 230 s each on 16 vCPUs (AMD EPYC)."]}